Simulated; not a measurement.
{"reaction": "TaHI4 + BH3 → TaH2I3 + BH2I", "what": "Exchange of ligands in the gas: I on Ta changes places with H on the B of BH3.", "about": "One reaction of two uncharged molecules in the gas. The first is a precursor for atomic layer or chemical vapour deposition, a fragment of one or the product of its earlier exchanges, and the other a co-reactant, etchant, by-product or radical that it may meet. Such reactions run where doses overlap, and are only analogues of those on a surface. The reaction was listed by rule, so the same pair may react faster in another way, and its molecules may never have been made. Each is taken as a monomer, though some, such as BH3 and many of Al's, dimerise. Formulas show which atoms are joined, and no multiple bonds.", "method": {"program": "PySCF 2.15.1, in Gaussian basis sets with density fitting. Elements beyond Kr have scalar-relativistic core potentials, and lighter ones no relativity.", "search": "The learned potential OrbMol-v2 searched each molecule's shapes, conformers and spins. It sought the path from random guesses with the bonds half made, and by drawing the free molecules together, and followed each saddle down on both sides. Isomers of one complex are taken to interconvert freely.", "structures": "The lowest few forms of each molecule and the lowest path's saddles were relaxed in ωB97X-D3(BJ), in def2-TZVP with def2-SVP on C and H. So were that path's intermediates, and the reactants' complex and the deepest one where the potential binds them by over 34 kJ/mol, in one whole spin. That functional also gave the harmonic vibrations (by finite differences), the dipoles, the Mayer bond orders and the Hirshfeld charges, whose free atoms are spherical, spin-restricted Hartree–Fock ones.", "energies": "Single points on those structures in def2-TZVPD, with no counterpoise correction. ωB97M-V is the main method, and each molecule has the spin that is lowest in it. Open shells are unrestricted, and so is a singlet saddle, pair's complex or molecule with a partly filled d shell, where ωB97X-D3(BJ) finds that lower. Those states were tested for stability only in that functional, from which the others start. The d⁰ molecules of Cr, Ru and Os were tested too, unless a doubt says otherwise, but are taken as open shells only where all four functionals prefer that by 8 kJ/mol or more, since exact exchange favours it. Other singlet molecules are restricted and untested. r²SCAN has no exact exchange, and usually puts barriers too low. Spin–orbit coupling is left out, but for the levels of free O, OH and halogen atoms, which are from separate first-order PBE0 runs in our DFT code.", "CCSD(T)": "On restricted Hartree–Fock orbitals with a frozen core, in def2-TZVPP, plus MP2's change on going to def2-QZVPP. It isn't extrapolated to a complete basis. Transition metals' outer s and p shells, and the d shells of Ga to Br and In to I, are correlated in these valence bases with no counterpoise correction, which overbinds their saddles and complexes (by up to 26 kJ/mol, or 39%, in a few tests in MP2).", "thermal_terms": "Ideal gases at 1 bar, of rigid rotors with unscaled harmonic vibrations, each in one conformer. The entropy of modes under about 100 cm⁻¹ is damped by Grimme's formula. All the methods share these terms.", "rates": "Transition-state theory from the free reactants over each saddle, with Eckart's tunnelling. That is in series with their meeting, as hard spheres 5 Å across, and with the products' parting, by detailed balance with such a meeting (or for a single product, with its falling apart at kT/h). They're forward rates, in the limit of high pressure, with any complex in a steady state. An error of 10 kJ/mol changes one eightfold at 300 °C. The shared entropies' error can be tenfold too, and isn't in the spread."}, "known_errors": ["Against measurements on small molecules, ωB97M-V missed three of our five marks. Its reaction enthalpies are off by 7 kJ/mol on average (8%) in 27 cases with no transition metal, which passed, and by 20 (24%) in 14 with one, which missed. Its 16 rates of abstraction are off threefold on average, which passed. Its 12 other rates are off twentyfold, and their changes between like cases by 106%, which missed. The worst are its only two of transition metals: Ti(NMe2)4 with NH3 is ten million times too slow, for no known reason, and Fe(CO)4 with H2, which changes spin, 20,000 times too fast. Its 20 activation energies are off by 7 kJ/mol (42%), which missed. In that order CCSD(T), which lacks that Ti case, is off by 6%, 16%, elevenfold, eightfold and 21%. Four more cases have no calculated rate. Nearly all the rates are of silanes and germanes, and none is of Mo, W, Ru, Rh or Ir, nor of an exchange between centres, a silylation, an addition to an oxo or a transfer of O.", "In 47 random cases with a rate, most of them small, a separate search from other random starts gave one over ten times higher in 1 (2%), by 300,000 times, and over ten times lower in 2.", "DFT refines only the potential's lowest saddle for a stage, unless that fails. "], "molecules": {"TaHI4": {"spin": "singlet", "reacting_bonds": ["Ta–I 2.59 Å, order 1.26"], "charges_e": ["Ta +0.34"], "dipole_D": 0.78, "symmetry_number": 2}, "BH3": {"spin": "singlet", "reacting_bonds": ["B–H 1.20 Å, order 0.98"], "charges_e": ["B +0.18"], "dipole_D": 0.0, "symmetry_number": 6}, "TaH2I3": {"spin": "singlet", "reacting_bonds": ["Ta–H 1.74 Å, order 0.97"], "charges_e": ["Ta +0.38"], "dipole_D": 0.77, "symmetry_number": 2}, "BH2I": {"spin": "singlet", "reacting_bonds": ["B–I 2.10 Å, order 1.36"], "charges_e": ["B +0.12"], "dipole_D": 0.52, "symmetry_number": 2}}, "reaction_enthalpy_at_298_K_kJ_mol": {"ωB97M-V": 55.2, "PW6B95-D3(BJ)": 64.8, "PBE0-D3(BJ)": 59.4, "r²SCAN-D4": 56.5, "CCSD(T)": 63.1, "range": "9.6 kJ/mol, 16% of their mean size", "signs": "agree"}, "of_which_zero_point_kJ_mol": 1.4, "reaction_entropy_at_298_K_J_mol_K": 24.5, "ωB97M-V_reaction_free_energy_at_1_bar_kJ_mol": {"100 °C": 45.6, "200 °C": 42.4, "300 °C": 39.1, "400 °C": 35.7}, "paths": [{"whole_spin": "singlet", "tries": 64, "path": "The lowest found. A lower one may exist.", "stages": [{"no_barrier": "On the potential the free reactants can fall together into an intermediate with both the old and the new bonds with no barrier. ωB97X-D3(BJ) single points at 19 places on that approach, from +6 to -84 kJ/mol over those molecules in their lowest spins, show none over 4 kJ/mol, though one between two of them wouldn't show, and that functional and basis tend to bind more than ωB97M-V does."}, {"no_barrier": "On the potential the free products can fall together into an intermediate with both the old and the new bonds with no barrier. ωB97X-D3(BJ) single points at 22 places on that approach, from +3 to -191 kJ/mol over those molecules in their lowest spins, show none over 4 kJ/mol, though one between two of them wouldn't show, and that functional and basis tend to bind more than ωB97M-V does."}], "lowest_complexes_found": [{"what": "the reactants' complex", "enthalpy_over_the_free_reactants_at_298_K_kJ_mol": {"ωB97M-V": -133.5, "PW6B95-D3(BJ)": -151.5, "PBE0-D3(BJ)": -153.5, "r²SCAN-D4": -140.0, "range": "20.0 kJ/mol, 14% of their mean size", "signs": "agree"}, "entropy_at_298_K_J_mol_K": -167.9, "parting": ["Ta–I 2.64 Å, order 1.25", "B–H 1.26 Å, order 0.58"], "forming": ["Ta–H 1.99 Å, order 0.33", "B–I 3.53 Å, order 0.00"], "other_bonds_between_the_two": ["Ta–B 2.20 Å, order 0.69", "Ta–H 1.99 Å, order 0.33", "H–B 1.26 Å, order 0.58"], "charge_on_the_first_reactants_atoms_e": 0.07}, {"what": "an intermediate with both the old and the new bonds", "enthalpy_over_the_free_reactants_at_298_K_kJ_mol": {"ωB97M-V": -83.0, "PW6B95-D3(BJ)": -94.8, "PBE0-D3(BJ)": -98.9, "r²SCAN-D4": -82.9, "range": "16.0 kJ/mol, 18% of their mean size", "signs": "agree"}, "entropy_at_298_K_J_mol_K": -153.2, "parting": ["Ta–I 2.85 Å, order 0.58", "B–H 1.27 Å, order 0.60"], "forming": ["Ta–H 1.96 Å, order 0.33", "B–I 2.24 Å, order 0.87"], "other_bonds_between_the_two": ["Ta–B 2.33 Å, order 0.42", "Ta–H 2.11 Å, order 0.24"], "charge_on_the_first_reactants_atoms_e": 0.11}]}], "rates": {"no_saddle": "The methods enter only by the reaction's free energy, so their agreement says nothing of the rate's error.", "°C": [100, 200, 300, 400], "log10_rate_constant_cm3_per_molecule_and_s": {"ωB97M-V": [-16.1, -14.3, -13.2, -12.3], "PW6B95-D3(BJ)": [-17.4, -15.4, -14.0, -13.1], "PBE0-D3(BJ)": [-16.6, -14.8, -13.5, -12.6], "r²SCAN-D4": [-16.2, -14.5, -13.3, -12.4], "CCSD(T)": [-17.2, -15.2, -13.9, -12.9], "range": [1.3, 1.1, 0.8, 0.8]}, "ωB97M-V_log10_chance_per_collision": [-6.8, -5.1, -4.0, -3.2], "ωB97M-V_limited_at_300_°C_by": "the products' parting, so this is only a ceiling, and the need to line up can make the real rate far lower"}, "doubts": ["Some of these results are doubtful; see the notes after them."], "notes_on_the_results": {"doubts": ["At 100 °C and 1 bar a complex's free energy in ωB97M-V is 71 kJ/mol under both the free reactants' and the products'. So once collisions have cooled it the pair can be held there, and the products may come far more slowly than this rate, which counts only free reactants."]}, "run_times": ["search over shapes, conformers and spins, with the learned potential OrbMol-v2, 4 runs (4 to 6 atoms): 11 to 24 s each on 4 vCPUs (AMD EPYC).", "ωB97X-D3(BJ) relaxations and vibrations, and single points in four functionals, in PySCF, 3 runs (6 atoms): 465 to 664 s each on 8 vCPUs (AMD EPYC, Intel Xeon).", "ωB97X-D3(BJ) relaxations and vibrations, and single points in four functionals, in PySCF, 2 runs (4 atoms): 14 to 46 s each on 4 vCPUs (AMD EPYC).", "search for a reaction's path, with the learned potential OrbMol-v2 (10 atoms): 152 s on 16 vCPUs (AMD EPYC).", "ωB97X-D3(BJ) single points along a path, in PySCF, 2 runs (10 atoms): 323 to 534 s each on 8 vCPUs (AMD EPYC).", "ωB97X-D3(BJ) relaxation of a complex, its vibrations, and single points in four functionals, in PySCF, 2 runs (10 atoms): 1,372 to 1,550 s each on 8 vCPUs (AMD EPYC).", "CCSD(T) in a triple-zeta basis, and MP2 in that and a quadruple-zeta one, in PySCF, 2 runs (6 atoms): 764 to 2,129 s each on 16 vCPUs (AMD EPYC, Intel Xeon).", "CCSD(T) in a triple-zeta basis, and MP2 in that and a quadruple-zeta one, in PySCF, 2 runs (4 atoms): 5 to 20 s each on 4 vCPUs (AMD EPYC).", "search for forms with the ligands in other places, with the learned potential OrbMol-v2 (6 atoms): 19 s on 4 vCPUs (Intel Xeon)."]}